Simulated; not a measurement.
{"series": "Competing phases: rock-salt CaO with 2 M for Ca in 16 formula units, with its cations in a quasi-random order, stress-free", "what_changes": "M", "about": "These values are gathered from the members' own records, and the series may have further members that aren't given here. A pair of members is compared in the methods that have both. The methods disagree on it if two put it in opposite orders, each by more than any stated margin, and it's otherwise too close to tell if one is within that margin. Signs are counted likewise. A percentage is null where the mean size is within the margin. Agreement between methods doesn't show that they're right.", "quantities": [{"quantity": "its energy over the compounds into which it could split, in meV per formula unit", "methods_and_checks": ["DFT in VASP at 0 K, in small ordered cells, from structures that the learned potential PET-MAD proposed. Each functional has its own relaxations, but for HSE06, which is on the r²SCAN+rVV10 structures. For such cells it has no check against measurements. A doped cell is one arrangement in one shape of cell, either of which can decide the sign of a change."], "members": [{"member": "Ba", "r²SCAN+rVV10": 121.6, "PBEsol": 109.7, "LDA": 120.5, "HSE06": 114.9}, {"member": "Be", "r²SCAN+rVV10": 217.5, "PBEsol": 201.1, "LDA": 215.8, "HSE06": 202.8}, {"member": "Mg", "r²SCAN+rVV10": 90.0, "PBEsol": 75.4, "LDA": 78.5, "HSE06": 89.6}, {"member": "Sr", "r²SCAN+rVV10": 31.2, "PBEsol": 29.1, "LDA": 32.0, "HSE06": 30.5}, {"member": "Zn", "r²SCAN+rVV10": 80.7, "PBEsol": 79.0, "LDA": 80.9, "HSE06": 91.9}], "agreement": {"margin": 1.5, "all methods": {"on_each_member's_sign": {"agree": 5, "disagree": 0}, "on_each_pair's_order": {"agree": 9, "disagree": 1}}, "PBEsol against r²SCAN+rVV10": {"on_each_member's_sign": {"agree": 5, "disagree": 0}, "on_each_pair's_order": {"agree": 9, "disagree": 1}, "mean_difference": -9.34, "mean_absolute_difference_as_percent_of_the_mean_size": 8.6, "mean_absolute_difference_in_changes_between_members_as_percent_of_their_mean_size": 10.1}, "LDA against r²SCAN+rVV10": {"on_each_member's_sign": {"agree": 5, "disagree": 0}, "on_each_pair's_order": {"agree": 9, "disagree": 1}, "mean_difference": -2.66, "mean_absolute_difference_as_percent_of_the_mean_size": 2.8, "mean_absolute_difference_in_changes_between_members_as_percent_of_their_mean_size": 6.4}, "HSE06 against r²SCAN+rVV10": {"on_each_member's_sign": {"agree": 5, "disagree": 0}, "on_each_pair's_order": {"agree": 9, "disagree": 1}, "mean_difference": -2.26, "mean_absolute_difference_as_percent_of_the_mean_size": 6.2, "mean_absolute_difference_in_changes_between_members_as_percent_of_their_mean_size": 14.1}}}, {"quantity": "the wurtzite phase's energy over the rock-salt one's, in meV per formula unit", "methods_and_checks": ["DFT in VASP at 0 K, in small ordered cells, from structures that the learned potential PET-MAD proposed. Each functional has its own relaxations, but for HSE06, which is on the r²SCAN+rVV10 structures. Of the checks against measurements that bear on such cells, r²SCAN+rVV10 passed 1 and missed none, as the members' records say. A doped cell is one arrangement in one shape of cell, either of which can decide the sign of a change."], "members": [{"member": "Be", "r²SCAN+rVV10": 181.8, "PBEsol": 133.1, "LDA": 170.5, "HSE06": 112.3}, {"member": "Zn", "r²SCAN+rVV10": 190.1, "PBEsol": 130.5, "LDA": 168.5, "HSE06": 104.7}], "agreement": {"margin": 1.5, "all methods": {"on_each_member's_sign": {"agree": 2, "disagree": 0}, "on_each_pair's_order": {"agree": 0, "disagree": 1}}, "PBEsol against r²SCAN+rVV10": {"on_each_member's_sign": {"agree": 2, "disagree": 0}, "on_each_pair's_order": {"agree": 0, "disagree": 1}, "mean_difference": -54.2, "mean_absolute_difference_as_percent_of_the_mean_size": 29.1, "mean_absolute_difference_in_changes_between_members_as_percent_of_their_mean_size": 131.3}, "LDA against r²SCAN+rVV10": {"on_each_member's_sign": {"agree": 2, "disagree": 0}, "on_each_pair's_order": {"agree": 0, "disagree": 1}, "mean_difference": -16.5, "mean_absolute_difference_as_percent_of_the_mean_size": 8.8, "mean_absolute_difference_in_changes_between_members_as_percent_of_their_mean_size": 124.1}, "HSE06 against r²SCAN+rVV10": {"on_each_member's_sign": {"agree": 2, "disagree": 0}, "on_each_pair's_order": {"agree": 0, "disagree": 1}, "mean_difference": -77.5, "mean_absolute_difference_as_percent_of_the_mean_size": 41.7, "mean_absolute_difference_in_changes_between_members_as_percent_of_their_mean_size": 191.6}}}]}